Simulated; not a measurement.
{"formula": "AgIrF5", "space_group": "C2/c", "property": "Bader charges", "method": {"name": "r²SCAN, with Bader's analysis of the density", "program": "our DFT code", "known_error": "In our tests on over 100 crystals, our DFT code's and VASP's mean charges of an element differed by 0.01 e in the median, and by about 0.3 e at most, in perchlorates, where our DFT code's match a calculation with all the electrons."}, "notes": ["Sites are numbered by element in the order of the structure's list, and are given only where an element's atoms differ by 0.05 e or more.", "A Bader charge is not an oxidation state: in a salt it's usually smaller, and in an alloy it also counts how the atoms share the space.", "Our own script averages the atoms' charges, and gives any maximum of the density on a bond between two like atoms of a non-metal or metalloid to those atoms.", "The values leave out spin–orbit coupling.", "The remaining notes are on the crystal's structure and ground state.", "The magnetic orders were compared without spin–orbit coupling, which is strong on Ir, and can change which is lowest.", "r²SCAN can choose the wrong magnetic order, or give one to a crystal that really has none."], "caution": "The crystal's structure or ground state is in some doubt; see the notes after the results.", "values": {"mean_charges_e": {"Ag": 0.91, "Ir": 2.13, "F": -0.61}, "charges_of_unlike_sites_e": {"F1": -0.57, "F2": -0.62, "F3": -0.62}, "mean_basin_volumes_Å3": {"Ag": 19.0, "Ir": 12.3, "F": 13.6}}, "structure": {"cell": {"a": 8.823, "b": 9.893, "c": 6.282, "beta": 126.71}, "sites": [["Ag", "4e", 0, 0.1277, 0.25], ["Ir", "4c", 0.25, 0.25, 0], ["F", "4e", 0, 0.6595, 0.25], ["F", "8f", 0.1422, 0.084, 0.0154], ["F", "8f", 0.25, 0.3068, 0.2933]], "relaxed_in": "r²SCAN", "starting_structure": "a guess, made by putting other elements into another crystal's structure, and relaxing or resizing it with learned potentials"}, "ground_state": {"method": "r²SCAN", "program": "our DFT code", "energy_above_hull_meV_per_atom": 0, "magnetic_order": "antiferromagnetic", "kind_of_order_is_decided_in_this_method": false}, "notes_on_the_results": {"notes": ["The basins leave out 10% of the cell, where the density is under 0.001 electrons per bohr³.", "The remaining notes are on the crystal's structure and ground state.", "The magnetic order is undecided, since the lowest states are too close to rank with confidence.", "Without a U, the gap in r²SCAN of a compound with moments on an open d shell can be several times too narrow."]}, "run_times": {"this_property": ["Our DFT code, r²SCAN single point with Bader charges (28 atoms, 84 k-points, spin-polarised): 2.0 min on 16 vCPUs (AMD EPYC)."]}}